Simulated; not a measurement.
{"series": "Pairs of Fe on a site of Ga with a defect on a site of Ga in β-Ga2O3, at the charge +2", "what_changes": "the partner", "about": "These values are gathered from the members' own records, and the series may have further members that aren't given here. A pair of members is compared in the methods that have both. The methods disagree on it if two put it in opposite orders, each by more than any stated margin, and it's otherwise too close to tell if one is within that margin. Signs are counted likewise. A percentage is null where the mean size is within the margin. Agreement between methods doesn't show that they're right.", "quantities": [{"quantity": "the relaxation volume with the Fermi level tied to the conduction band's edge, in Å³", "methods_and_checks": ["Plane-wave PAW DFT, from supercells' stresses, with each method on its own lattice. Against measurements, and as a share of their mean size, HSE06 missed the volumes of 12 dopants in Si, Ge, GaAs and diamond by 20% on average, the pressure shifts of 16 levels in Si, Ge, GaAs and InP by 19%, and the traceless dipoles of 6 defects in Si and diamond by 26%, with every clear sign right. Most of those levels' shifts are largely the band's own. No other host was checked, and so no oxide or nitride."], "members": [{"member": "Ge on a site of Ga", "note": "In the search this pair lay above its separated parts at every Fermi level, so it isn't bound, and would last only while they can't move.", "HSE06": 13.3, "DD-r²SCAN": 13.1, "r²SCAN": 12.8}, {"member": "Si on a site of Ga", "note": "In the search this pair lay above its separated parts at every Fermi level, so it isn't bound, and would last only while they can't move.", "HSE06": 9.6, "DD-r²SCAN": 9.5, "r²SCAN": 9.1}], "agreement": {"margin": 0.7, "all methods": {"on_each_member's_sign": {"agree": 2, "disagree": 0}, "on_each_pair's_order": {"agree": 1, "disagree": 0}}, "DD-r²SCAN against HSE06": {"on_each_member's_sign": {"agree": 2, "disagree": 0}, "on_each_pair's_order": {"agree": 1, "disagree": 0}, "mean_difference": -0.15, "mean_absolute_difference_as_percent_of_the_mean_size": 1.3, "mean_absolute_difference_in_changes_between_members_as_percent_of_their_mean_size": 2.7}, "r²SCAN against HSE06": {"on_each_member's_sign": {"agree": 2, "disagree": 0}, "on_each_pair's_order": {"agree": 1, "disagree": 0}, "mean_difference": -0.5, "mean_absolute_difference_as_percent_of_the_mean_size": 4.4, "mean_absolute_difference_in_changes_between_members_as_percent_of_their_mean_size": 0.0}}}]}